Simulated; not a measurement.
{"series": "Adsorption of Pt(MeCp)Me3 on bixbyite In₂O₃(111)", "what_changes": "how the surface is ended", "about": "These values are gathered from the members' own records, and the series may have further members that aren't given here. A pair of members is compared in the methods that have both. The methods disagree on it if two put it in opposite orders, each by more than any stated margin, and it's otherwise too close to tell if one is within that margin. Signs are counted likewise. A percentage is null where the mean size is within the margin. Agreement between methods doesn't show that they're right.", "quantities": [{"quantity": "adsorption energy, in eV", "methods_and_checks": ["Plane-wave PAW DFT, with one adsorbate in a periodic slab's cell. A learned potential proposed the poses, r²SCAN+rVV10 relaxed the best, and the other functionals took its lowest structure, which they relaxed again on metals and left as it was elsewhere, so another form may be lower in them. Each value is for the lowest structure found in which the adsorbate stays whole, counted from the clean slab and the free adsorbate, and is negative for binding. A member that reacted in every start, or in effect in its lowest structure, is missing. Reactions weren't searched for and no barrier was calculated, so a member with no remark on a lower product may be only metastable too. Members can also differ in their cell, as each one's coverage shows, and unlike surfaces in their slab's thickness and in how fully they're ended."], "members": [{"member": "bare bixbyite In₂O₃(111)", "note": "0.6 per nm²; no bond to the surface; its class is unchecked against measurements", "r²SCAN+rVV10": -1.29, "rev-vdW-DF2": -0.99, "RPBE-D3": -0.96, "HSE06-D3": -1.32, "ωB97M-V": -1.29}, {"member": "fluorinated bixbyite In₂O₃(111), with 3.4 bridging F per nm²", "note": "0.6 per nm²; no bond to the surface; its class is unchecked against measurements", "r²SCAN+rVV10": -1.27, "rev-vdW-DF2": -1.0, "RPBE-D3": -0.99, "HSE06-D3": -1.3, "ωB97M-V": -1.24}, {"member": "hydroxylated bixbyite In₂O₃(111), with 3.4 bridging OH per nm²", "note": "0.6 per nm²; no bond to the surface; its class is unchecked against measurements", "r²SCAN+rVV10": -1.01, "rev-vdW-DF2": -0.77, "RPBE-D3": -0.83, "HSE06-D3": -1.09, "ωB97M-V": -1.04}], "agreement": {"margin": 0.05, "all methods": {"on_each_member's_sign": {"agree": 3, "disagree": 0}, "on_each_pair's_order": {"agree": 2, "disagree": 0, "too_close_to_tell": 1}}, "rev-vdW-DF2 against r²SCAN+rVV10": {"on_each_member's_sign": {"agree": 3, "disagree": 0}, "on_each_pair's_order": {"agree": 2, "disagree": 0, "too_close_to_tell": 1}, "mean_difference": 0.27, "mean_absolute_difference_as_percent_of_the_mean_size": 22.7, "mean_absolute_difference_in_changes_between_members_as_percent_of_their_mean_size": 21.4}, "RPBE-D3 against r²SCAN+rVV10": {"on_each_member's_sign": {"agree": 3, "disagree": 0}, "on_each_pair's_order": {"agree": 2, "disagree": 0, "too_close_to_tell": 1}, "mean_difference": 0.263, "mean_absolute_difference_as_percent_of_the_mean_size": 22.1, "mean_absolute_difference_in_changes_between_members_as_percent_of_their_mean_size": 53.6}, "HSE06-D3 against r²SCAN+rVV10": {"on_each_member's_sign": {"agree": 3, "disagree": 0}, "on_each_pair's_order": {"agree": 2, "disagree": 0, "too_close_to_tell": 1}, "mean_difference": -0.0467, "mean_absolute_difference_as_percent_of_the_mean_size": 3.9, "mean_absolute_difference_in_changes_between_members_as_percent_of_their_mean_size": 17.9}, "ωB97M-V against r²SCAN+rVV10": {"on_each_member's_sign": {"agree": 3, "disagree": 0}, "on_each_pair's_order": {"agree": 2, "disagree": 0, "too_close_to_tell": 1}, "mean_difference": 0.0, "mean_absolute_difference_as_percent_of_the_mean_size": 1.7, "mean_absolute_difference_in_changes_between_members_as_percent_of_their_mean_size": 21.4}}}]}